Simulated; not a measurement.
{"material": "P6₃/mmc NiAs(10-10) on P-4m2 InGaAs₂(100) [zincblende (110)]", "family": "metals on semiconductors and insulators", "design": {"substrate": "InGaAs2", "film": "NiAs", "fit": 1}, "method": "One abrupt interface between two stoichiometric slabs in vacuum, at 0 K, with the film strained to the substrate. Indices are on the axes of each space group's standard setting. Each crystal was relaxed beforehand in r²SCAN+rVV10 in VASP. The learned potential PET-MAD ranked its faces and endings, and with D3 chose the arrangement, and but for magnetic metals and some other magnets set the film's thinning and inner displacements and each slab's far face, which DFT holds as they are. r²SCAN+rVV10 in our DFT code (PAW, 480 eV, dipole correction) relaxed up to 6 Å on each side of the interface, and the same atoms of each slab alone, for up to three pairs of endings. The values are those of the pair with the highest work of separation less the cost of its two cuts, which is the potential's less what the bare slabs gain in DFT. Band edges are those of the unstrained bulk crystals in HSE06, plus any spin–orbit shift from r²SCAN in VASP, lined up by the atoms' potentials in each slab's middle, and followed to the interface along any field there.", "check_against_measurements": {"summary": "The barriers were compared with published measurements on 249 pairs, whatever face was measured and with a pair's two barriers related by its measured gap, and were 0.45 eV off for electrons and 0.53 for holes (root mean square), with the largest misses on wide gaps. Their differences between two substrates under one metal beat predicting none, though for electrons only narrowly without the gaps of over 5 eV, but those between two metals on one substrate didn't: they were 0.44 eV off against 0.38, though 70% of those measured at 0.2 eV or more had the right sign. The works were compared with those of 62 pairs, mostly from liquid drops on ceramics or glass and then raised by 28% (the median by which the solid metals' calculated surface energies exceed their liquids' measured surface tensions), and were 0.76 J/m² too high on average, most of all on nitrides, SiC and diamond, and their differences were worse than predicting none (1.04 against 0.54 J/m²). The dipole is unchecked. Where two metals' barriers were calculated to differ by 0.65 eV or more, the measured difference was typically a third of that, so a ranking of metals is the calculation's, and may not hold in real contacts. The 25 electron barriers that were calculated at 0.6 eV or less, with 1.5 eV or more for holes, were 0.5 eV too low on average. About a fifth of the library was added after this comparison: most of its magnets, ordered alloys and semimetals, every crystal of over 24 atoms, and those with Pr, Nd or a noble gas. Eleven electron barriers with those metals, seven of them Cr's, were then 0.77 eV off, or 0.43 without Cr on BN, which was 2.2 eV too low. Three more were stopped unfinished.", "properties": {"electron barrier": {"bar": "missed, with an error in a change of substrate of 0.63 eV, against a bar of 0.40 and 1.31 for predicting no change", "least_change_taken_as_resolved": "0.65 eV"}, "hole barrier": {"bar": "missed, with an error in a change of substrate of 0.80 eV, against a bar of 0.40 and 1.71 for predicting no change", "least_change_taken_as_resolved": "0.8 eV"}}, "failed": {"a barrier's change between two metals on one substrate": "an error of 0.44 eV, against a bar of 0.40 and 0.38 for predicting no change", "work of separation": "an error in a change of 1.04 J/m², against a bar of 0.45 and 0.54 for predicting no change"}}, "known_limit": "Against measurements of liquid metals on crystals with a gap, this method's works of separation did worse than predicting no change. They are those of ideal, clean faces, and can be many times the measured ones, above all on diamond, SiC and nitrides.", "warnings": ["Under this face, InGaAs₂'s ordered cell has planes with unlike shares of In and Ga, where a random alloy's are alike. So its bare levels and the values belong to this ordering and ending, and needn't be the alloy's.", "InGaAs₂ is a small ordered cell, which stands for a crystal whose mixed atoms are usually disordered. Its gap and band edges may differ from a random one's by a few tenths of an eV.", "Nothing tests how far the two crystals would react in time, or whether this interface could be grown. Other faces, endings or oxygen contents can give very different values."], "caution": "Some of these results are doubtful; see the notes after them.", "substrate": {"formula": "InGaAs2", "space_group": "P-4m2", "lattice_lengths_A": [4.129, 4.129, 5.929], "face": "(100)", "cells_in_the_ending": 1, "outer_planes_before_relaxing": "InAs, GaAs at 2.1 Å", "on_the_relaxed_bare_face": "each element's outermost atom lies at a depth of 0.0 Å for As, 0.6 Å for In and 2.2 Å for Ga", "hse06_gap_eV": 0.56, "r2scan_rvv10_gap_without_spin_orbit_coupling_eV": 0.33, "spin_orbit_coupling_included": true, "bare_ionisation_energy_eV": 4.94, "bare_electron_affinity_eV": 4.38}, "film": {"formula": "NiAs", "space_group": "P6_3/mmc", "lattice_lengths_A": [3.593, 3.593, 4.999], "face": "(10-10)", "cells_in_the_ending": 1, "outer_planes_before_relaxing": "As, Ni₂ at 1.0 Å, As at 2.1 Å", "on_the_relaxed_bare_face": "each element's outermost atom lies at a depth of 0.0 Å for As and 1.1 Å for Ni", "note": "The lattice lengths are the unstrained crystal's, and the bare levels the strained film's.", "bare_work_function_eV": 5.09}, "fit": "4 cells of NiAs(10-10) on 3 of InGaAs₂(100), with [1-210] along [011], in 73.4 Å² and 136 atoms; the film is strained by +2.0% and +0.2% in the plane and −1.0% along its normal", "values": {"electron_barrier_eV": 0.09, "hole_barrier_eV": 0.47, "work_of_separation_J_per_m2": 0.9, "shortest_distance_across_A": 2.46, "interface_dipole_eV": 0.63}, "standard_errors": {"work_of_separation_J_per_m2": 0.01, "electron_barrier_eV": 0.2, "hole_barrier_eV": 0.2, "interface_dipole_eV": 0.23, "shortest_distance_across_A": 0.02}, "definitions": {"electron_barrier_eV": "The substrate's conduction edge less the Fermi level.", "hole_barrier_eV": "The Fermi level less the substrate's valence edge.", "work_of_separation_J_per_m2": "The energy to part the interface into two relaxed slabs, with the film still strained.", "shortest_distance_across_A": "The shortest distance between an atom of the substrate and one of the film.", "interface_dipole_eV": "How far joining raises the film's levels against the substrate's, from where a common vacuum level puts them.", "standard_errors": "Rough allowances for tied endings, a field in a slab, charge in r²SCAN's bands or a semimetal's gap on the k-mesh. They aren't statistical, and leave out the method's own error."}, "search": ["the learned potential PET-MAD, with D3's dispersion, relaxed 32 placings of 2 pairs of endings, and has a work of separation of 0.97 J/m² for this one", "InGaAs₂ ends, before relaxing and in one cell of its face, in InAs, GaAs at 2.1 Å", "NiAs ends, before relaxing and in one cell of its face, in As, Ni₂ at 1.0 Å, As at 2.1 Å", "InGaAs₂'s indices are on its ordered cell's axes, and its (100) is the (110) face of its parent zincblende"], "other_endings": ["in the same DFT with InGaAs₂ ending in GaAs, InAs at 2.1 Å, which ranks 0.01 J/m² behind: electron barrier 0.08 eV, hole barrier 0.47 eV, dipole +0.39 eV and work of separation 0.89 J/m², with a bare ionisation energy of 5.18 eV for InGaAs₂ and As–Ga nearest across (its joined cell's furthest atom, of Ga, moved 0.56 Å; less sure, for charge in r²SCAN's own bands)", "another pair of endings ties with the first, in this ranking or in the potential's alone, so its values could have come first"], "bonding": "shortest distance across 2.46 Å (As–As, the film's atom first); contacts within 1.17 times their covalent radii and 0.7 Å of both atoms' shortest: As–As 2.7 per nm² at 2.46–2.48 Å, Ni–As 1.4 per nm² at 2.56 Å, As–In 2.7 per nm² at 2.59–2.67 Å, Ni–In 2.7 per nm² at 2.67–2.79 Å", "structure": {"cell_A": [[4.129, 5.929, 0.0], [-8.257, 5.929, 0.0], [0.0, 0.0, 50.4]], "symbols": "Ga As In As Ga As In As Ga As In As Ga As In As Ga As In As Ga As In As Ga As In As Ga As In As Ga As In As Ga As In As Ga As In As Ga As In As Ga As In As Ga As In As Ga As In As Ga As In As Ga As In As Ga As In As As Ni Ni As As Ni Ni As As Ni Ni As As Ni Ni As As Ni Ni As As Ni Ni As As Ni Ni As As Ni Ni As As Ni Ni As As Ni Ni As As Ni Ni As As Ni Ni As As Ni Ni As As Ni Ni As As Ni Ni As As Ni Ni As", "substrate_atoms": 72, "positions_from_the_learned_potential_A": [[-2.07, 8.5, 7.99], [-4.13, 7.4, 7.22], [-4.13, 5.96, 9.46], [-2.07, 10.27, 9.65], [-2.06, 8.87, 11.69], [-4.13, 7.49, 11.63], [-4.13, 5.93, 13.73], [-2.06, 10.26, 13.73], [-2.06, 8.89, 15.79], [-4.13, 7.53, 15.79], [-4.13, 5.93, 17.86], [-2.06, 10.26, 17.86], [-2.06, 8.89, 19.92], [-4.13, 7.53, 19.92], [-4.13, 5.93, 21.99], [-2.06, 10.26, 21.99], [-2.06, 8.89, 24.05], [-4.13, 7.53, 24.05], [-4.06, 5.93, 26.08], [-2.02, 10.31, 26.07], [-1.96, 8.92, 28.08], [-4.09, 7.68, 28.04], [-3.78, 5.93, 29.85], [-5.98, 4.48, 30.02], [-6.2, 8.5, 7.99], [-0.0, 1.47, 7.22], [0.0, 0.03, 9.46], [2.06, 4.35, 9.65], [-6.19, 8.87, 11.69], [0.0, 1.56, 11.63], [0.0, 0.0, 13.73], [2.06, 4.33, 13.73], [2.06, 2.96, 15.79], [0.0, 1.6, 15.79], [0.0, 0.0, 17.86], [2.06, 4.33, 17.86], [2.06, 2.96, 19.92], [0.0, 1.6, 19.92], [0.0, 0.0, 21.99], [2.06, 4.33, 21.99], [2.06, 2.96, 24.05], [0.0, 1.6, 24.05], [4.11, 5.91, 26.09], [2.03, 4.34, 26.07], [1.98, 2.88, 28.04], [-0.04, 1.54, 28.18], [-4.16, 11.64, 30.1], [1.83, 4.39, 29.91], [-2.07, 2.57, 7.99], [-0.0, 7.4, 7.22], [0.0, 5.96, 9.46], [-2.07, 4.35, 9.65], [-2.06, 2.94, 11.69], [0.0, 7.49, 11.63], [-0.0, 5.93, 13.73], [-2.06, 4.33, 13.73], [-2.06, 2.96, 15.79], [0.0, 7.53, 15.79], [-0.0, 5.93, 17.86], [-2.06, 4.33, 17.86], [-2.06, 2.96, 19.92], [0.0, 7.53, 19.92], [-0.0, 5.93, 21.99], [-2.06, 4.33, 21.99], [-2.06, 2.96, 24.05], [0.0, 7.53, 24.05], [-0.03, 5.96, 26.18], [-2.05, 4.27, 26.21], [-2.08, 2.97, 28.37], [-0.0, 7.51, 28.34], [-0.12, 6.21, 30.69], [-1.92, 4.2, 30.58], [0.14, 6.7, 43.18], [-3.94, 2.97, 42.14], [-1.96, 1.53, 42.13], [0.14, 2.25, 41.38], [-2.95, 2.25, 40.16], [-2.96, 4.48, 39.22], [-0.88, 2.99, 39.22], [-0.89, 0.77, 38.21], [0.14, 6.7, 37.16], [-3.97, 2.98, 36.18], [-1.93, 1.53, 36.16], [0.08, 2.31, 35.19], [-2.99, 2.28, 34.02], [-0.95, 7.4, 32.99], [1.15, 5.96, 33.13], [-0.88, 0.81, 32.31], [-3.98, 9.66, 43.18], [-8.07, 5.93, 42.14], [-6.09, 4.49, 42.13], [-3.99, 5.21, 41.38], [-7.08, 5.22, 40.16], [-7.09, 7.44, 39.22], [-5.01, 5.96, 39.22], [-5.02, 3.73, 38.21], [-3.99, 9.66, 37.16], [-8.14, 5.96, 36.17], [-6.03, 4.48, 36.14], [-3.87, 5.12, 35.14], [-7.1, 5.27, 34.1], [-5.03, 10.45, 33.36], [-2.96, 8.96, 33.35], [-5.17, 3.73, 32.21], [-1.92, 3.73, 43.18], [-1.88, 5.93, 42.14], [0.1, 4.49, 42.13], [2.21, 5.21, 41.38], [-0.89, 5.22, 40.16], [-0.9, 7.44, 39.22], [1.18, 5.96, 39.22], [1.18, 3.73, 38.21], [-1.92, 3.73, 37.16], [-1.91, 5.94, 36.17], [0.12, 4.48, 36.19], [2.11, 5.29, 35.23], [-0.95, 5.23, 34.04], [-2.98, 4.49, 32.91], [-0.88, 3.04, 33.1], [1.36, 3.68, 32.21], [-6.05, 6.7, 43.18], [-6.01, 8.9, 42.14], [-4.03, 7.46, 42.13], [-1.92, 8.18, 41.38], [-5.02, 8.18, 40.16], [-5.03, 10.41, 39.22], [-2.95, 8.92, 39.22], [-2.95, 6.7, 38.21], [-6.05, 6.7, 37.16], [-6.06, 8.94, 36.16], [-3.98, 7.43, 36.15], [-1.83, 8.12, 35.2], [-5.02, 8.17, 34.1], [-7.1, 7.46, 33.27], [-5.02, 5.93, 33.32], [-3.15, 6.89, 32.23]], "relaxed_positions_A": [[-2.07, 8.5, 7.99], [-4.13, 7.4, 7.22], [-4.13, 5.96, 9.46], [-2.07, 10.27, 9.65], [-2.06, 8.87, 11.69], [-4.13, 7.49, 11.63], [-4.13, 5.93, 13.73], [-2.06, 10.26, 13.73], [-2.06, 8.89, 15.79], [-4.13, 7.53, 15.79], [-4.13, 5.93, 17.86], [-2.06, 10.26, 17.86], [-2.06, 8.89, 19.92], [-4.13, 7.53, 19.92], [-4.13, 5.93, 21.99], [-2.06, 10.26, 21.99], [-2.06, 8.89, 24.05], [-4.13, 7.53, 24.05], [-4.07, 5.92, 26.08], [-2.04, 10.31, 26.06], [-1.96, 8.92, 28.07], [-4.09, 7.69, 28.02], [-3.84, 5.93, 29.84], [-6.02, 4.48, 30.03], [-6.2, 8.5, 7.99], [-0.0, 1.47, 7.22], [0.0, 0.03, 9.46], [2.06, 4.35, 9.65], [-6.19, 8.87, 11.69], [0.0, 1.56, 11.63], [0.0, 0.0, 13.73], [2.06, 4.33, 13.73], [2.06, 2.96, 15.79], [0.0, 1.6, 15.79], [0.0, 0.0, 17.86], [2.06, 4.33, 17.86], [2.06, 2.96, 19.92], [0.0, 1.6, 19.92], [0.0, 0.0, 21.99], [2.06, 4.33, 21.99], [2.06, 2.96, 24.05], [0.0, 1.6, 24.05], [4.1, 5.91, 26.09], [2.02, 4.33, 26.07], [1.97, 2.89, 28.05], [-0.06, 1.54, 28.17], [-4.18, 11.64, 30.1], [1.79, 4.45, 29.87], [-2.07, 2.57, 7.99], [-0.0, 7.4, 7.22], [0.0, 5.96, 9.46], [-2.07, 4.35, 9.65], [-2.06, 2.94, 11.69], [0.0, 7.49, 11.63], [0.0, 5.93, 13.73], [-2.06, 4.33, 13.73], [-2.06, 2.96, 15.79], [0.0, 7.53, 15.79], [0.0, 5.93, 17.86], [-2.06, 4.33, 17.86], [-2.06, 2.96, 19.92], [0.0, 7.53, 19.92], [0.0, 5.93, 21.99], [-2.06, 4.33, 21.99], [-2.06, 2.96, 24.05], [0.0, 7.53, 24.05], [-0.02, 5.96, 26.19], [-2.05, 4.28, 26.21], [-2.09, 2.97, 28.38], [-0.0, 7.49, 28.34], [-0.16, 6.25, 30.73], [-1.96, 4.21, 30.6], [0.16, 6.69, 43.22], [-3.93, 2.97, 42.18], [-1.95, 1.53, 42.18], [0.16, 2.25, 41.42], [-2.94, 2.25, 40.2], [-2.95, 4.48, 39.26], [-0.87, 2.99, 39.26], [-0.87, 0.77, 38.26], [0.16, 6.7, 37.21], [-3.96, 2.98, 36.22], [-1.93, 1.53, 36.17], [0.09, 2.3, 35.22], [-2.97, 2.27, 34.04], [-0.95, 7.39, 33.02], [1.15, 5.95, 33.18], [-0.91, 0.84, 32.3], [-3.97, 9.66, 43.22], [-8.06, 5.93, 42.18], [-6.08, 4.49, 42.18], [-3.97, 5.21, 41.42], [-7.07, 5.22, 40.2], [-7.08, 7.44, 39.26], [-5.0, 5.95, 39.26], [-5.0, 3.73, 38.26], [-3.97, 9.66, 37.21], [-8.1, 5.97, 36.21], [-6.02, 4.46, 36.16], [-3.88, 5.14, 35.17], [-7.1, 5.27, 34.1], [-5.01, 10.44, 33.31], [-2.95, 8.94, 33.39], [-5.15, 3.72, 32.2], [-1.91, 3.73, 43.22], [-1.86, 5.93, 42.18], [0.11, 4.49, 42.18], [2.22, 5.21, 41.42], [-0.88, 5.22, 40.2], [-0.88, 7.44, 39.26], [1.2, 5.95, 39.26], [1.19, 3.73, 38.26], [-1.91, 3.73, 37.21], [-1.89, 5.93, 36.19], [0.15, 4.49, 36.22], [2.17, 5.25, 35.25], [-0.95, 5.24, 34.06], [-2.96, 4.49, 32.93], [-0.87, 3.05, 33.16], [1.34, 3.69, 32.19], [-6.03, 6.69, 43.22], [-5.99, 8.9, 42.18], [-4.01, 7.46, 42.18], [-1.91, 8.18, 41.42], [-5.0, 8.18, 40.2], [-5.01, 10.4, 39.26], [-2.93, 8.92, 39.26], [-2.94, 6.7, 38.26], [-6.04, 6.7, 37.21], [-6.05, 8.92, 36.21], [-3.96, 7.43, 36.16], [-1.83, 8.12, 35.23], [-5.03, 8.18, 34.1], [-7.1, 7.45, 33.28], [-5.01, 5.93, 33.32], [-3.13, 6.89, 32.23]], "largest_force_eV_per_A": 0.016}, "notes_on_the_results": {"warnings": ["The Fermi level has reached r²SCAN's own conduction band, whose carriers hold it back, so the barriers are less sure. The edges are read just behind the relaxed atoms."]}, "run_times": ["structure search with the learned potential PET-MAD and D3 (136 atoms): 266 s on 16 vCPUs (Intel Xeon).", "r²SCAN+rVV10 potentials and edges of a bulk crystal in our DFT code (4 atoms): 6 s on 16 vCPUs (AMD EPYC).", "HSE06 band edges of a bulk crystal in our DFT code (4 atoms): 7 s on 16 vCPUs (AMD EPYC).", "r²SCAN+rVV10 relaxation of a slab in our DFT code, 5 runs (64 to 136 atoms): 79 to 418 s each on 16 vCPUs (AMD EPYC).", "r²SCAN+rVV10 single point of a slab in our DFT code, 2 runs (136 atoms): 383 to 466 s each on 60 vCPUs (Intel Xeon).", "r²SCAN+rVV10 single point of a slab in our DFT code, 3 runs (64 to 72 atoms): 147 to 211 s each on 16 vCPUs (AMD EPYC, Intel Xeon)."]}